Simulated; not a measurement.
{"formula": "BaGeB2Se6", "space_group": "P1", "property": "Raman spectrum", "method": {"name": "harmonic modes at Γ, from force constants, Born charges and Raman tensors by perturbation theory in r²SCAN, with Placzek's formula for a powder's areas at 532 nm and 300 K, off resonance", "program": "The DFT code, with our own scripts for the modes, their symmetries and their areas", "known_error": "In our tests on 40 insulators, half of 110 measured Raman lines were met within 1.4%, and nine in ten within 7%; the line of largest area was the one that is measured strongest in 8 of 10 crystals (whose spectra we took from memory), and no efficiency was set against a measured one."}, "notes": ["Strongest means of largest area. Widths aren't calculated, and a narrow line may stand taller.", "Only a few kinds of bond are examined in naming a mode's motion, so it may also stretch others.", "Stability away from Γ wasn't calculated.", "The remaining notes are on the crystal's structure and ground state.", "The gap in r²SCAN is typically 20 to 30% too narrow, by our tests."], "caution": "Some of these results are doubtful; see the notes after them.", "values": {"lines_allowed_by_symmetry": 27, "strongest_line_cm-1": 217, "strongest_line_percent_of_area": 27, "strongest_line_efficiency_1e-9_per_cm_per_sr": 3000, "total_efficiency_1e-9_per_cm_per_sr": 11000, "lines": [{"frequency_cm-1": 56, "symmetry": "A", "area_percent_of_strongest": 20, "kinetic_energy_and_motion": "Ba 69%, Se 25%"}, {"frequency_cm-1": 65, "symmetry": "A", "area_percent_of_strongest": 6, "kinetic_energy_and_motion": "Ba 74%, Se 22%"}, {"frequency_cm-1": 69, "symmetry": "A", "area_percent_of_strongest": 6, "kinetic_energy_and_motion": "Ba 65%, Se 29%"}, {"frequency_cm-1": 90, "symmetry": "A", "area_percent_of_strongest": 14, "kinetic_energy_and_motion": "Se 83%"}, {"frequency_cm-1": 97, "symmetry": "A", "area_percent_of_strongest": 21, "kinetic_energy_and_motion": "Se 87%"}, {"frequency_cm-1": 105, "symmetry": "A", "area_percent_of_strongest": 13, "kinetic_energy_and_motion": "Se 86%"}, {"frequency_cm-1": 108, "symmetry": "A", "area_percent_of_strongest": 6, "kinetic_energy_and_motion": "Se 90%"}, {"frequency_cm-1": 111, "symmetry": "A", "area_percent_of_strongest": 2, "kinetic_energy_and_motion": "Se 96%"}, {"frequency_cm-1": 120, "symmetry": "A", "area_percent_of_strongest": 15, "kinetic_energy_and_motion": "Se 82%"}, {"frequency_cm-1": 139, "symmetry": "A", "area_percent_of_strongest": 22, "kinetic_energy_and_motion": "Se 74%, Ge 23%"}, {"frequency_cm-1": 150, "symmetry": "A", "area_percent_of_strongest": 21, "kinetic_energy_and_motion": "Se 86%"}, {"frequency_cm-1": 157, "symmetry": "A", "area_percent_of_strongest": 10, "kinetic_energy_and_motion": "Se 91%"}, {"frequency_cm-1": 165, "symmetry": "A", "area_percent_of_strongest": 20, "kinetic_energy_and_motion": "Se 92%"}, {"frequency_cm-1": 180, "symmetry": "A", "area_percent_of_strongest": 10, "kinetic_energy_and_motion": "Se 93%"}, {"frequency_cm-1": 187, "symmetry": "A", "area_percent_of_strongest": 40, "kinetic_energy_and_motion": "Se 97%"}, {"frequency_cm-1": 217, "symmetry": "A", "area_percent_of_strongest": 100, "kinetic_energy_and_motion": "Se 97%"}, {"frequency_cm-1": 226, "symmetry": "A", "area_percent_of_strongest": 3, "kinetic_energy_and_motion": "Se 99%"}, {"frequency_cm-1": 234, "symmetry": "A", "area_percent_of_strongest": 6, "kinetic_energy_and_motion": "Se 99%"}, {"frequency_cm-1": 265, "symmetry": "A", "area_percent_of_strongest": 9, "kinetic_energy_and_motion": "Ge 52%, Se 48%"}, {"frequency_cm-1": 277, "symmetry": "A", "area_percent_of_strongest": 3, "kinetic_energy_and_motion": "Ge 56%, Se 43%"}, {"frequency_cm-1": 292, "symmetry": "A", "area_percent_of_strongest": 2, "kinetic_energy_and_motion": "Ge 54%, Se 45%"}, {"frequency_cm-1": 513, "symmetry": "A", "area_percent_of_strongest": 8, "kinetic_energy_and_motion": "B 94%; stretches B–Se"}, {"frequency_cm-1": 521, "symmetry": "A", "area_percent_of_strongest": 7, "kinetic_energy_and_motion": "B 93%; stretches B–Se"}, {"frequency_cm-1": 543, "symmetry": "A", "area_percent_of_strongest": 3, "kinetic_energy_and_motion": "B 94%; stretches B–Se"}, {"frequency_cm-1": 566, "symmetry": "A", "area_percent_of_strongest": 2, "kinetic_energy_and_motion": "B 94%; stretches B–Se"}, {"frequency_cm-1": 594, "symmetry": "A", "area_percent_of_strongest": 5, "kinetic_energy_and_motion": "B 93%; stretches B–Se"}, {"frequency_cm-1": 622, "symmetry": "A", "area_percent_of_strongest": 2, "kinetic_energy_and_motion": "B 95%; stretches B–Se"}], "optical_modes_by_where_symmetry_allows_them": {"Raman and infrared": "27A"}, "mean_electronic_permittivity": 6.81}, "structure": {"cell": {"a": 6.151, "b": 6.289, "c": 6.422, "alpha": 102.78, "beta": 98.16, "gamma": 100.88}, "sites": [["Ba", "1a", 0, 0, 0], ["Ge", "1a", 0.4555, 0.2016, 0.5928], ["B", "1a", 0.185, 0.6051, 0.4301], ["B", "1a", 0.6118, 0.4665, 0.1904], ["Se", "1a", 0.1144, 0.3165, 0.5376], ["Se", "1a", 0.3106, 0.565, 0.1492], ["Se", "1a", 0.3901, 0.8558, 0.6922], ["Se", "1a", 0.5648, 0.1526, 0.2479], ["Se", "1a", 0.7351, 0.4302, 0.8992], ["Se", "1a", 0.8817, 0.7108, 0.3939]], "relaxed_in": "r²SCAN", "starting_structure": "a guess, made by putting other elements into another crystal's structure, and relaxing or resizing it with learned potentials"}, "ground_state": {"method": "r²SCAN", "program": "dft", "energy_above_hull_meV_per_atom": 0, "magnetic_order": "none"}, "notes_on_the_results": {"notes": ["In the vibration at 217 cm⁻¹, with the largest move of an atom taken as 0.1 Å, the first-order changes of length include −0.03 to +0.08 Å for B–Se (2.05 to 2.10 Å long, and changing most at 2.10), −0.10 to −0.06 Å for Ge–Se (2.35 to 2.40 Å long, and changing most at 2.40) and −0.04 to +0.10 Å for Ba–Se (3.44 to 3.99 Å long, and changing most at 3.48).", "For the three strongest lines, the sites with at least 15% of the kinetic energy are: Se5 (25%), Se4 (23%) and Se1 (18%) in the A line at 217 cm⁻¹; Se6 (27%), Se3 (21%) and Se2 (16%) in the A line at 187 cm⁻¹; Ge (23%), Se5 (20%), Se4 (20%) and Se6 (20%) in the A line at 139 cm⁻¹. An element's sites are numbered in the structure's order.", "With a least direct gap of only 2.33 eV in r²SCAN, the Raman strengths are rough, and in our test a gap of 1.2 eV gave ZnO the wrong strongest line. They grow fast as a gap narrows, so any error in the gap shows in them, and a laser of 2.33 eV that is near the real gap, or above it, gives other strengths, by resonance.", "Polar modes are given at their transverse frequencies, with only the Raman area that is scattered within about 15 cm⁻¹ of those. Their longitudinal and oblique waves scatter at other frequencies, up to 628 cm⁻¹, and are left out of the lines, the total and the shares."]}, "run_times": {"this_property": ["r²SCAN DFPT Γ-point phonons, permittivity and Born charges with their ground state (10 atoms, 80 k-points, further k-points of its own for the field's response): 66 s on 16 vCPUs (AMD EPYC).", "r²SCAN DFPT Raman tensors and χ⁽²⁾ with their ground state (10 atoms, 4×4×4 k-mesh, 5×5×5 k-mesh for the density and further k-points of its own for the field's response): 6.2 min on 16 vCPUs (AMD EPYC).", "Together these used 1.9 vCPU-hours."]}}